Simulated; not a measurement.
{"formula": "AgIn(SeO3)2", "space_group": "Pnma", "property": "Bader charges", "method": {"name": "r²SCAN, with Bader's analysis of the density", "program": "our DFT code", "known_error": "In our tests on over 100 crystals, our DFT code's and VASP's mean charges of an element differed by 0.01 e in the median, and by about 0.3 e at most, in perchlorates, where our DFT code's match a calculation with all the electrons."}, "notes": ["A Bader charge is not an oxidation state: in a salt it's usually smaller, and in an alloy it also counts how the atoms share the space.", "Our own script averages the atoms' charges, and gives any maximum of the density on a bond between two like atoms of a non-metal or metalloid to those atoms.", "The remaining notes are on the crystal's structure and ground state.", "r²SCAN puts Cu's and Ag's filled d levels too high, so such a compound's gap is typically 0.8 to 1.5 eV too narrow, and can close."], "values": {"mean_charges_e": {"Ag": 0.74, "In": 2.07, "Se": 2.07, "O": -1.16}, "mean_basin_volumes_Å3": {"Ag": 20.4, "In": 11.5, "Se": 15.4, "O": 13.9}}, "structure": {"cell": {"a": 12.903, "b": 5.511, "c": 8.204}, "sites": [["Ag", "4c", 0.1185, 0.25, 0.0138], ["In", "4c", 0.4014, 0.25, 0.1934], ["Se", "4c", 0.2106, 0.25, 0.4878], ["Se", "4c", 0.4318, 0.25, 0.7826], ["O", "4c", 0.3379, 0.25, 0.4346], ["O", "4c", 0.4866, 0.25, 0.9707], ["O", "8d", 0.0036, 0.5146, 0.1927], ["O", "8d", 0.2159, 0.0069, 0.6168]], "relaxed_in": "r²SCAN", "starting_structure": "a guess, made by putting other elements into another crystal's structure, and relaxing or resizing it with learned potentials"}, "ground_state": {"method": "r²SCAN", "program": "our DFT code", "energy_above_hull_meV_per_atom": 0, "magnetic_order": "none"}, "run_times": {"this_property": ["Our DFT code, r²SCAN single point with Bader charges (40 atoms, 105 k-points): 33 s on 16 vCPUs (AMD EPYC)."]}}